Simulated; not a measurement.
{"series": "Pairs of Ca on a site of Ga with a defect on a site of N in wurtzite GaN, at the charge +2", "what_changes": "the partner", "about": "These values are gathered from the members' own records, and the series may have further members that aren't given here. A pair of members is compared in the methods that have both. The methods disagree on it if two put it in opposite orders, each by more than any stated margin, and it's otherwise too close to tell if one is within that margin. Signs are counted likewise. A percentage is null where the mean size is within the margin. Agreement between methods doesn't show that they're right.", "quantities": [{"quantity": "the relaxation volume with the Fermi level tied to the conduction band's edge, in Å³", "methods_and_checks": ["Plane-wave PAW DFT, from supercells' stresses, with each method on its own lattice. Against measurements, and as a share of their mean size, HSE06 missed the volumes of 12 dopants in Si, Ge, GaAs and diamond by 20% on average, the pressure shifts of 16 levels in Si, Ge, GaAs and InP by 19%, and the traceless dipoles of 6 defects in Si and diamond by 26%, with every clear sign right. Most of those levels' shifts are largely the band's own. No other host was checked, and so no oxide or nitride."], "members": [{"member": "As on a site of N", "HSE06": 37.6, "DD-r²SCAN": 36.9, "r²SCAN": 36.8}, {"member": "a vacancy of N", "HSE06": 27.2, "DD-r²SCAN": 26.4, "r²SCAN": 26.2}], "agreement": {"margin": 0.7, "all methods": {"on_each_member's_sign": {"agree": 2, "disagree": 0}, "on_each_pair's_order": {"agree": 1, "disagree": 0}}, "DD-r²SCAN against HSE06": {"on_each_member's_sign": {"agree": 2, "disagree": 0}, "on_each_pair's_order": {"agree": 1, "disagree": 0}, "mean_difference": -0.75, "mean_absolute_difference_as_percent_of_the_mean_size": 2.3, "mean_absolute_difference_in_changes_between_members_as_percent_of_their_mean_size": 1.0}, "r²SCAN against HSE06": {"on_each_member's_sign": {"agree": 2, "disagree": 0}, "on_each_pair's_order": {"agree": 1, "disagree": 0}, "mean_difference": -0.9, "mean_absolute_difference_as_percent_of_the_mean_size": 2.8, "mean_absolute_difference_in_changes_between_members_as_percent_of_their_mean_size": 1.9}}}]}